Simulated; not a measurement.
{"film": "amorphous In–Ga–Zn oxide (In:Ga:Zn = 3:1:1)", "defect": "one Cl in place of an O", "series": "Cl atoms in place of O in amorphous In–Ga–Zn oxide (In:Ga:Zn = 3:1:1), from site to site", "method": "Plane-wave PAW DFT in our DFT code, at the one k-point (¼, ¼, ¼) and at the film's own fixed lattice. r²SCAN found the structures, with the middle of a smooth cutoff at 330 eV in the searches and then at 540 eV. HSE06, DD-PBE0 and HISS are single points at those structures, at 510 eV. DD-PBE0 has 1/ε∞ = 0.26 of exact exchange, by the film's calculated ε∞, and HISS is a double range-separated hybrid. An even number of electrons was relaxed without spin, and then tested for a lower magnetic state in r²SCAN, but not in the hybrids. \"HSE06, relaxed\" is no single point, but has each structure converged again in HSE06. At each charge DFT relaxed starting structures about the site. Where a first round of those gave a form of the wanted sort, with an even number of electrons, a learned potential proposed more. The lowest form of that sort was taken, which needn't be the lowest in the cell. Where hops were searched, it then settled, step by step, into any lower minimum that it reaches with its charge kept, either over less than 0.2 eV or, if that minimum is no hop away, by a way no higher than its lowest hop. The film wasn't annealed about it. At +1 it's the ion Cl⁻ at the chosen O's site, or within 2.5 Å of it. At −1, r²SCAN searched for a form that traps two further electrons on metals, of which one lies within 4.2 Å of that site or of the ion. Where there is none, or the level (+1/−1) lies over the conduction edge, it's a shallow donor as far as this search shows, and any such trap is at most metastable. Its starts had the ion at or beside its site, so that form and level are for an ion that has had no time to diffuse away. Parting into a neutral vacancy and a distant ion is often lower, and is estimated apart, where both were calculated. That adds the vacancy's formation energy to that of the added ion that is its cell's lowest in r²SCAN, with no interaction or barrier. Charge 0 wasn't searched, since all three traps of one electron that we tested gave it to the band in a larger cell. A hop moves the defect by over 1.5 Å, or changes which anions are bonded to each other. It keeps its charge all the way, and in r²SCAN has a barrier back of at least 0.15 eV. Ways on which the charge leaves for a band weren't aimed at, and don't count. A move of under 2.5 Å counts only if the ion both loses a metal and gains one. Changing places with an O was hardly searched. A hop may only cross the void that it's in, and leaving that can take several times as much, so the lowest doesn't show how mobile it is. Its hops were aimed at places between the film's atoms. Most leave its own site vacant, though an O may move in. Those by way of a second vacancy, which may be far lower, weren't searched. A hop's barrier is r²SCAN's highest saddle over the start, with no zero-point energy or correction for images. Where it has several, those within 0.1 eV of that one were tested too, and some lower ones, as where its prefactor is large. Its rate adds the waiting time over any of them that lengthens the wait by a quarter or more in some method. An untested one may still be the slowest. A rate is along that one way, and counts no time in any minimum but the start. A hop's end may fall further. A single hop may be undone, so these aren't the activation energies of diffusion. Climbing-image nudged elastic bands (NEBs) ran towards the likeliest neighbouring minima. A saddle was sought at each hump, and any that converged was relaxed down both sides, until saddles, or NEBs with no hump, joined the two ends, or a few rounds had run. The lowest hops found are given, with each sort of end in turn. Rates are from harmonic transition-state theory with quantum modes and no thermal expansion, times Skodje and Truhlar's tunnelling factor for a parabolic barrier. A prefactor is one saddle's rate divided by exp(−barrier/kT), so it includes the zero-point energy, which the barrier leaves out. Every method's rate has r²SCAN's prefactor, in which any other mode within 15 cm⁻¹ of zero counts as 15. The modes are the whole cell's, at the lower cutoff. Structures and charges are r²SCAN's. A way that was still unjoined after a few rounds of NEBs was dropped, unless those put it under every joined hop, in which case more were run. In, Ga and Zn count as bonded to O, F or N within 2.65, 2.35 and 2.5 Å, and to Cl within 0.35 more. Two anions are bonded within 2.1 Å, or 2.3 with Cl. A metal's count of O leaves out an added O₂. Its bond to O is broken or made if it passes that length by 0.15 Å on both sides.", "film's_making": "The film is modelled by 8 cubic, periodic and stoichiometric cells of 168 atoms, with no surface and no hydrogen of their own. A learned potential cooled each from a melt, at 10 K/ps from 1,900 to 700 K, at no pressure. r²SCAN relaxed the cells to zero pressure, though a cube keeps a shear stress of about 1 GPa, and aged them: it put a vacancy (neutral, and +2) or a proton at each O, or a hydride beside each metal atom, relaxed, undid that and relaxed again, and kept any form that was over 0.04 eV lower with no O–O or metal–metal bond. A wider search can still find lower ones. A sputtered or ALD film isn't made so, and its structure may differ.", "known_errors": "At 14 sites of seven such defects in two compositions, r²SCAN's search was repeated with about twice the starts and paths. Two, of F and Cl in an O's place, found lower starts and hadn't ended. Of the others' 14 lowest barriers, eight stayed within 0.05 eV, and six fell, by 3 to 23%, so a lower hop is often missed. Converged again in cells four times as large, in r²SCAN at the lower cutoff, 13 barriers moved by 0.06 eV (root mean square; 4% of their mean), and one of them by about 20%. Another, which moves 26 atoms, didn't converge there. At the same structures, 94 r²SCAN barriers, none of them O₂'s, differed in VASP by 0.05 eV (root mean square; 4% of their mean), and the oxide ion's by 9%. Against the RPA at the same structures, 131 barriers of F, Cl, N₂ and the oxide ion differed by 8% in r²SCAN, 4% in HSE06, 5% in DD-PBE0 and 14% in HISS (root mean squares, over their mean of 1.3 eV). These defects' prefactors weren't tested, and nor was the harmonic approximation.", "lab_check": "We know of no measured barrier or rate that is surely this defect's, so these values are unchecked.", "cell": {"atoms": "In42 Ga14 Zn14 O98", "side_Å": 12.91, "film's_density_g/cm³": 6.27}, "site": "cell 2, site 159 (In2Zn2), an O that was chosen at random, apart from its cell's others", "charges": [{"charge": "+1", "start": {"it_is": "a chloride ion", "its_anions": [{"atom": "Cl", "its_metals_(and_how_many_O_each_has)": "Zn at 2.40 Å (3 O), In at 2.55 Å (4 O), Zn at 2.56 Å (3 O), In at 2.60 Å (5 O)", "Bader_charge_e": -0.65}]}, "search": "18 relaxations at neighbouring places, 17 NEBs and 7 saddles, some of which may be the same", "hops": [{"hop": "Cl moves to another place", "its_move_Å": 5.13, "its_metals": {"kept": "none", "lost": "In2Zn2", "gained": "In2Zn"}, "from_its_site_at_the_start_and_the_end_Å": [0.1, 5.2], "an_O_ends_within_1_Å_of_where_it_was": false, "saddles_on_the_way": 1, "film's_change": {"furthest_move": "Cl by 5.13 Å", "move_over_0.5_Å": "1 Cl and 2 O", "bonds_broken": "1 Zn–O", "bonds_made": "1 In–O"}, "saddle": {"its_unstable_mode_moves_most": "O", "its_anions": [{"atom": "Cl", "its_metals_(and_how_many_O_each_has)": "In at 2.45 Å (5 O), In at 2.63 Å (5 O), Zn at 2.67 Å (5 O), In at 2.79 Å (6 O)", "Bader_charge_e": -0.65}], "moving_O's_metals": "Zn at 1.81 Å (3 O), In at 2.08 Å (5 O), In at 2.12 Å (5 O), Zn at 2.45 Å (4 O)", "atoms_within_3.5_Å_of_the_moving_O_xyz": "O 0.00 0.00 0.00; Zn -0.99 1.33 -0.74; In -0.34 -1.02 1.78; In 1.53 -1.24 -0.77; Zn 1.67 1.78 0.26; O -1.75 0.63 2.02; O 2.64 0.47 -0.78; O 1.73 -1.50 1.65; Cl 0.07 -3.01 0.10; O -0.49 1.45 -2.60; O 0.71 -1.32 -2.75; O 0.90 2.44 1.81; O -1.22 3.15 -0.38; O 1.57 2.75 -1.41", "imaginary_wavenumber_cm⁻¹": 68}, "end": {"it_is": "a chloride ion", "its_anions": [{"atom": "Cl", "its_metals_(and_how_many_O_each_has)": "Zn at 2.36 Å (4 O), In at 2.44 Å (5 O), In at 2.75 Å (5 O)", "Bader_charge_e": -0.65}]}, "end_over_the_start_eV": {"r²SCAN": 2.55, "HSE06": 2.59, "DD-PBE0": 2.59, "HISS": 2.68, "HSE06, relaxed": 2.59}, "barrier_eV": {"r²SCAN": 3.16, "HSE06": 3.16, "DD-PBE0": 3.16, "HISS": 3.2, "HSE06, relaxed": 3.17}, "barrier's_range_across_methods": {"eV": 0.04, "percent_of_their_mean": 1}, "zero-point_change_eV": 0.01, "rates": {"100 °C": {"prefactor_THz": 51.0, "log10_of_the_rate_per_second": {"r²SCAN": -29.0, "HSE06": -29.0, "DD-PBE0": -29.0, "HISS": -29.6, "HSE06, relaxed": -29.1}, "range_in_decades": 0.6}, "250 °C": {"prefactor_THz": 63.0, "log10_of_the_rate_per_second": {"r²SCAN": -16.6, "HSE06": -16.7, "DD-PBE0": -16.7, "HISS": -17.1, "HSE06, relaxed": -16.7}, "range_in_decades": 0.4}, "400 °C": {"prefactor_THz": 69.0, "log10_of_the_rate_per_second": {"r²SCAN": -9.8, "HSE06": -9.8, "DD-PBE0": -9.8, "HISS": -10.1, "HSE06, relaxed": -9.9}, "range_in_decades": 0.3}}}], "barriers_of_the_other_hops_that_were_found,_in_r²SCAN_at_the_lower_cutoff_eV": [3.34, 3.52]}], "note_on_the_runs": "A run of rough relaxations has up to four, with the time of all and the steps of the longest.", "run_times": ["rough r²SCAN relaxations of a search, in our DFT code, 5 runs (168 atoms): 445 to 1,254 s each on 4 vCPUs (AMD EPYC, Intel Xeon).", "rough r²SCAN bands, with their saddles and descents, in our DFT code, 17 runs (168 atoms): 321 to 3,183 s each on 4 vCPUs (AMD EPYC, AMD EPYC 9755, Intel Xeon).", "r²SCAN saddle search and single point, in our DFT code (168 atoms): 662 s on 8 vCPUs (Intel Xeon).", "single points in HSE06, DD-PBE0, HISS, with the search for lower states, in our DFT code, 2 runs (168 atoms): 39 to 40 s each on one H100.", "HSE06 saddle search and single point, in our DFT code (168 atoms): 31 s on one H100.", "r²SCAN relaxation and single point, in our DFT code (168 atoms): 210 s on 8 vCPUs (AMD EPYC 9755).", "HSE06 relaxation and single point, in our DFT code (168 atoms): 23 s on one H100.", "the whole cell's rough r²SCAN force constants, by finite differences, in our DFT code, 2 runs (168 atoms): 188 to 189 s each on one H100."]}